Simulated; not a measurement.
{"series": "On bare hexagonal La₂O₃(0001), one La atom takes 3 Cl and then one py after another", "what_changes": "their number", "about": "These values are gathered from the members' own records, and the series may have further members that aren't given here. A pair of members is compared in the methods that have both. The methods disagree on it if two put it in opposite orders, each by more than any stated margin, and it's otherwise too close to tell if one is within that margin. Signs are counted likewise. A percentage is null where the mean size is within the margin. Agreement between methods doesn't show that they're right.", "quantities": [{"quantity": "the energy to take up the last ligand, in eV", "methods_and_checks": ["A model of a step in thermal atomic layer etching. Materials and reagents are varied systematically, so this pair needn't be a known or workable etch. Each value is the energy of its equation's right side less the left, so a large positive one is a very unfavourable step. What isn't in square brackets is a gas. Each gas is the one written molecule, though some would condense or form dimers, as those of Al and Ga do strongly. Plane-wave PAW DFT, with no zero-point terms. Learned potentials proposed the structures, r²SCAN+rVV10 converged them, and any other method is a single point on those. RPBE has no dispersion term, so can put a state that dispersion binds, as it does a large adsorbed molecule, far too high. This sort of step hasn't been checked against measurements on surfaces. With two or more ligands on the atom, one search alone can miss a far lower form. "], "members": [{"member": "1", "note": "[La with 3 Cl, 3 H] + pyridine → [La with 3 Cl and 1 py, 3 H]. With 3 Cl, 1 of the surface's own O has changed site. That state's energy includes this, on which the methods can differ much. With 3 Cl and 1 py, a ligand is mainly bonded to a neighbouring La atom. py is pyridine. By a learned potential, the surface with 3 Cl and 1 py on its La atom and 3 H on its O atoms is metastable by about 0.5 eV. Its own record lists a doubt.", "r²SCAN+rVV10": -0.63, "HSE06-D3(BJ)": -0.58, "rev-vdW-DF2": -0.57, "RPBE": -0.03, "ωB97M-V": -0.56}, {"member": "2", "note": "[La with 3 Cl and 1 py, 3 H] + pyridine → [La with 3 Cl and 2 py, 3 H]. With 3 Cl and 1 py, a ligand is mainly bonded to a neighbouring La atom. py is pyridine. By a learned potential, the surface with 3 Cl and 1 py on its La atom and 3 H on its O atoms is metastable by about 0.5 eV.", "r²SCAN+rVV10": -0.73, "HSE06-D3(BJ)": -0.76, "rev-vdW-DF2": -0.56, "RPBE": 0.51, "ωB97M-V": -0.8}], "agreement": {"margin": 0.03, "all methods but RPBE": {"on_each_member's_sign": {"agree": 2, "disagree": 0}, "on_each_pair's_order": {"agree": 0, "disagree": 0, "too_close_to_tell": 1}}, "all methods": {"on_each_member's_sign": {"agree": 0, "disagree": 1, "too_close_to_tell": 1}, "on_each_pair's_order": {"agree": 0, "disagree": 1}}, "HSE06-D3(BJ) against r²SCAN+rVV10": {"on_each_member's_sign": {"agree": 2, "disagree": 0}, "on_each_pair's_order": {"agree": 1, "disagree": 0}, "mean_difference": 0.01, "mean_absolute_difference_as_percent_of_the_mean_size": 5.9, "mean_absolute_difference_in_changes_between_members_as_percent_of_their_mean_size": 80.0}, "rev-vdW-DF2 against r²SCAN+rVV10": {"on_each_member's_sign": {"agree": 2, "disagree": 0}, "on_each_pair's_order": {"agree": 0, "disagree": 0, "too_close_to_tell": 1}, "mean_difference": 0.115, "mean_absolute_difference_as_percent_of_the_mean_size": 16.9, "mean_absolute_difference_in_changes_between_members_as_percent_of_their_mean_size": 110.0}, "ωB97M-V against r²SCAN+rVV10": {"on_each_member's_sign": {"agree": 2, "disagree": 0}, "on_each_pair's_order": {"agree": 1, "disagree": 0}, "mean_difference": 0.0, "mean_absolute_difference_as_percent_of_the_mean_size": 10.3, "mean_absolute_difference_in_changes_between_members_as_percent_of_their_mean_size": 140.0}, "RPBE against r²SCAN+rVV10": {"on_each_member's_sign": {"agree": 0, "disagree": 1, "too_close_to_tell": 1}, "on_each_pair's_order": {"agree": 0, "disagree": 1}, "mean_difference": 0.92, "mean_absolute_difference_as_percent_of_the_mean_size": 135.3, "mean_absolute_difference_in_changes_between_members_as_percent_of_their_mean_size": 640.0}}}, {"quantity": "the energy for the atom to leave with its ligands, in eV", "methods_and_checks": ["A model of a step in thermal atomic layer etching. Materials and reagents are varied systematically, so this pair needn't be a known or workable etch. Each value is the energy of its equation's right side less the left, so a large positive one is a very unfavourable step. What isn't in square brackets is a gas. Each gas is the one written molecule, though some would condense or form dimers, as those of Al and Ga do strongly. Plane-wave PAW DFT, with no zero-point terms. Learned potentials proposed the structures, r²SCAN+rVV10 converged them, and any other method is a single point on those. RPBE has no dispersion term, so can put a state that dispersion binds, as it does a large adsorbed molecule, far too high. This sort of step hasn't been checked against measurements on surfaces. With two or more ligands on the atom, one search alone can miss a far lower form. "], "members": [{"member": "1", "note": "[La with 3 Cl and 1 py, 3 H] → [vacancy, 3 H] + LaCl₃(py). With 3 Cl and 1 py, a ligand is mainly bonded to a neighbouring La atom. By a learned potential, the surface with 3 Cl and 1 py on its La atom and 3 H on its O atoms is metastable by about 0.5 eV. Its own record lists a doubt.", "r²SCAN+rVV10": 4.72, "HSE06-D3(BJ)": 5.13, "rev-vdW-DF2": 4.05, "RPBE": 1.55, "ωB97M-V": 4.8}, {"member": "2", "note": "[La with 3 Cl and 2 py, 3 H] → [vacancy, 3 H] + LaCl₃(py)₂. By a learned potential, the surface with 3 Cl and 2 py on its La atom and 3 H on its O atoms is metastable by about 0.4 eV.", "r²SCAN+rVV10": 4.36, "HSE06-D3(BJ)": 4.78, "rev-vdW-DF2": 3.59, "RPBE": 0.35, "ωB97M-V": 4.46}], "agreement": {"margin": 0.03, "all methods but RPBE": {"on_each_member's_sign": {"agree": 2, "disagree": 0}, "on_each_pair's_order": {"agree": 1, "disagree": 0}}, "all methods": {"on_each_member's_sign": {"agree": 2, "disagree": 0}, "on_each_pair's_order": {"agree": 1, "disagree": 0}}, "HSE06-D3(BJ) against r²SCAN+rVV10": {"on_each_member's_sign": {"agree": 2, "disagree": 0}, "on_each_pair's_order": {"agree": 1, "disagree": 0}, "mean_difference": 0.415, "mean_absolute_difference_as_percent_of_the_mean_size": 9.1, "mean_absolute_difference_in_changes_between_members_as_percent_of_their_mean_size": 2.8}, "rev-vdW-DF2 against r²SCAN+rVV10": {"on_each_member's_sign": {"agree": 2, "disagree": 0}, "on_each_pair's_order": {"agree": 1, "disagree": 0}, "mean_difference": -0.72, "mean_absolute_difference_as_percent_of_the_mean_size": 15.9, "mean_absolute_difference_in_changes_between_members_as_percent_of_their_mean_size": 27.8}, "ωB97M-V against r²SCAN+rVV10": {"on_each_member's_sign": {"agree": 2, "disagree": 0}, "on_each_pair's_order": {"agree": 1, "disagree": 0}, "mean_difference": 0.09, "mean_absolute_difference_as_percent_of_the_mean_size": 2.0, "mean_absolute_difference_in_changes_between_members_as_percent_of_their_mean_size": 5.6}, "RPBE against r²SCAN+rVV10": {"on_each_member's_sign": {"agree": 2, "disagree": 0}, "on_each_pair's_order": {"agree": 1, "disagree": 0}, "mean_difference": -3.59, "mean_absolute_difference_as_percent_of_the_mean_size": 79.1, "mean_absolute_difference_in_changes_between_members_as_percent_of_their_mean_size": 233.3}}}, {"quantity": "the energy of the whole removal from this site, in eV", "methods_and_checks": ["A model of a step in thermal atomic layer etching. Materials and reagents are varied systematically, so this pair needn't be a known or workable etch. Each value is the energy of its equation's right side less the left, so a large positive one is a very unfavourable step. What isn't in square brackets is a gas. Each gas is the one written molecule, though some would condense or form dimers, as those of Al and Ga do strongly. Plane-wave PAW DFT, with no zero-point terms. Learned potentials proposed the structures, r²SCAN+rVV10 converged them, and any other method is a single point on those. RPBE has no dispersion term, so can put a state that dispersion binds, as it does a large adsorbed molecule, far too high. This sort of step hasn't been checked against measurements on surfaces. With two or more ligands on the atom, one search alone can miss a far lower form. "], "members": [{"member": "1", "note": "[surface] + 3 HCl + pyridine → [vacancy, 3 H] + LaCl₃(py). Its own record lists a doubt.", "r²SCAN+rVV10": -2.39, "HSE06-D3(BJ)": -2.38, "rev-vdW-DF2": -2.19, "RPBE": -2.72, "ωB97M-V": -2.33}, {"member": "2", "note": "[surface] + 3 HCl + 2 pyridine → [vacancy, 3 H] + LaCl₃(py)₂.", "r²SCAN+rVV10": -3.47, "HSE06-D3(BJ)": -3.48, "rev-vdW-DF2": -3.22, "RPBE": -3.41, "ωB97M-V": -3.47}], "agreement": {"margin": 0.03, "all methods but RPBE": {"on_each_member's_sign": {"agree": 2, "disagree": 0}, "on_each_pair's_order": {"agree": 1, "disagree": 0}}, "all methods": {"on_each_member's_sign": {"agree": 2, "disagree": 0}, "on_each_pair's_order": {"agree": 1, "disagree": 0}}, "HSE06-D3(BJ) against r²SCAN+rVV10": {"on_each_member's_sign": {"agree": 2, "disagree": 0}, "on_each_pair's_order": {"agree": 1, "disagree": 0}, "mean_difference": 0.0, "mean_absolute_difference_as_percent_of_the_mean_size": 0.3, "mean_absolute_difference_in_changes_between_members_as_percent_of_their_mean_size": 1.9}, "rev-vdW-DF2 against r²SCAN+rVV10": {"on_each_member's_sign": {"agree": 2, "disagree": 0}, "on_each_pair's_order": {"agree": 1, "disagree": 0}, "mean_difference": 0.225, "mean_absolute_difference_as_percent_of_the_mean_size": 7.7, "mean_absolute_difference_in_changes_between_members_as_percent_of_their_mean_size": 4.6}, "ωB97M-V against r²SCAN+rVV10": {"on_each_member's_sign": {"agree": 2, "disagree": 0}, "on_each_pair's_order": {"agree": 1, "disagree": 0}, "mean_difference": 0.03, "mean_absolute_difference_as_percent_of_the_mean_size": 1.0, "mean_absolute_difference_in_changes_between_members_as_percent_of_their_mean_size": 5.6}, "RPBE against r²SCAN+rVV10": {"on_each_member's_sign": {"agree": 2, "disagree": 0}, "on_each_pair's_order": {"agree": 1, "disagree": 0}, "mean_difference": -0.135, "mean_absolute_difference_as_percent_of_the_mean_size": 6.7, "mean_absolute_difference_in_changes_between_members_as_percent_of_their_mean_size": 36.1}}}, {"quantity": "the energy of the whole removal from the bulk crystal, in eV", "methods_and_checks": ["A model of a step in thermal atomic layer etching. Materials and reagents are varied systematically, so this pair needn't be a known or workable etch. Each value is the energy of its equation's right side less the left, so a large positive one is a very unfavourable step. What isn't in square brackets is a gas. Each gas is the one written molecule, though some would condense or form dimers, as those of Al and Ga do strongly. Plane-wave PAW DFT, with no zero-point terms. Learned potentials proposed the structures, r²SCAN+rVV10 converged them, and any other method is a single point on those. RPBE has no dispersion term, so can put a state that dispersion binds, as it does a large adsorbed molecule, far too high. This sort of step hasn't been checked against measurements on surfaces. With two or more ligands on the atom, one search alone can miss a far lower form. "], "members": [{"member": "1", "note": "[La's share of the crystal] + 3 HCl + pyridine → LaCl₃(py) + 1.5 H₂O. Its own record lists a doubt.", "r²SCAN+rVV10": -0.86, "HSE06-D3(BJ)": -0.8, "rev-vdW-DF2": -0.8, "RPBE": -1.62, "ωB97M-V": -0.76}, {"member": "2", "note": "[La's share of the crystal] + 3 HCl + 2 pyridine → LaCl₃(py)₂ + 1.5 H₂O.", "r²SCAN+rVV10": -1.95, "HSE06-D3(BJ)": -1.91, "rev-vdW-DF2": -1.83, "RPBE": -2.31, "ωB97M-V": -1.9}], "agreement": {"margin": 0.03, "all methods but RPBE": {"on_each_member's_sign": {"agree": 2, "disagree": 0}, "on_each_pair's_order": {"agree": 1, "disagree": 0}}, "all methods": {"on_each_member's_sign": {"agree": 2, "disagree": 0}, "on_each_pair's_order": {"agree": 1, "disagree": 0}}, "HSE06-D3(BJ) against r²SCAN+rVV10": {"on_each_member's_sign": {"agree": 2, "disagree": 0}, "on_each_pair's_order": {"agree": 1, "disagree": 0}, "mean_difference": 0.05, "mean_absolute_difference_as_percent_of_the_mean_size": 3.6, "mean_absolute_difference_in_changes_between_members_as_percent_of_their_mean_size": 1.8}, "rev-vdW-DF2 against r²SCAN+rVV10": {"on_each_member's_sign": {"agree": 2, "disagree": 0}, "on_each_pair's_order": {"agree": 1, "disagree": 0}, "mean_difference": 0.09, "mean_absolute_difference_as_percent_of_the_mean_size": 6.4, "mean_absolute_difference_in_changes_between_members_as_percent_of_their_mean_size": 5.5}, "ωB97M-V against r²SCAN+rVV10": {"on_each_member's_sign": {"agree": 2, "disagree": 0}, "on_each_pair's_order": {"agree": 1, "disagree": 0}, "mean_difference": 0.075, "mean_absolute_difference_as_percent_of_the_mean_size": 5.3, "mean_absolute_difference_in_changes_between_members_as_percent_of_their_mean_size": 4.6}, "RPBE against r²SCAN+rVV10": {"on_each_member's_sign": {"agree": 2, "disagree": 0}, "on_each_pair's_order": {"agree": 1, "disagree": 0}, "mean_difference": -0.56, "mean_absolute_difference_as_percent_of_the_mean_size": 39.9, "mean_absolute_difference_in_changes_between_members_as_percent_of_their_mean_size": 36.7}}}]}